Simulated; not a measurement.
{"series": "Pairs of Sn on a site of In with a defect on a site of P in zinc-blende InP, at the charge 0", "what_changes": "the partner", "about": "These values are gathered from the members' own records, and the series may have further members that aren't given here. A pair of members is compared in the methods that have both. The methods disagree on it if two put it in opposite orders, each by more than any stated margin, and it's otherwise too close to tell if one is within that margin. Signs are counted likewise. A percentage is null where the mean size is within the margin. Agreement between methods doesn't show that they're right.", "quantities": [{"quantity": "the relaxation volume, in Å³", "methods_and_checks": ["Plane-wave PAW DFT, from supercells' stresses, with each method on its own lattice. Against measurements, and as a share of their mean size, HSE06 missed the volumes of 12 dopants in Si, Ge, GaAs and diamond by 20% on average, the pressure shifts of 16 levels in Si, Ge, GaAs and InP by 19%, and the traceless dipoles of 6 defects in Si and diamond by 26%, with every clear sign right. Most of those levels' shifts are largely the band's own. No other host was checked, and so no oxide or nitride."], "members": [{"member": "C on a site of P", "HSE06": -23.5, "DD-r²SCAN": -22.9, "r²SCAN": -22.8}, {"member": "O on a site of P", "HSE06": -15.8, "DD-r²SCAN": -15.7, "r²SCAN": -15.6}, {"member": "a vacancy of P", "HSE06": -13.3, "DD-r²SCAN": -13.8, "r²SCAN": -14.1}], "agreement": {"margin": 0.7, "all methods": {"on_each_member's_sign": {"agree": 3, "disagree": 0}, "on_each_pair's_order": {"agree": 3, "disagree": 0}}, "DD-r²SCAN against HSE06": {"on_each_member's_sign": {"agree": 3, "disagree": 0}, "on_each_pair's_order": {"agree": 3, "disagree": 0}, "mean_difference": 0.0667, "mean_absolute_difference_as_percent_of_the_mean_size": 2.3, "mean_absolute_difference_in_changes_between_members_as_percent_of_their_mean_size": 10.8}, "r²SCAN against HSE06": {"on_each_member's_sign": {"agree": 3, "disagree": 0}, "on_each_pair's_order": {"agree": 3, "disagree": 0}, "mean_difference": 0.0333, "mean_absolute_difference_as_percent_of_the_mean_size": 3.2, "mean_absolute_difference_in_changes_between_members_as_percent_of_their_mean_size": 14.7}}}]}